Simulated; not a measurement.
{"formula": "Mg3Ru5P4", "space_group": "Pm", "property": "Bader charges", "method": {"name": "r²SCAN, with Bader's analysis of the density", "program": "our DFT code", "known_error": "In our tests on over 100 crystals, our DFT code's and VASP's mean charges of an element differed by 0.01 e in the median, and by about 0.3 e at most, in perchlorates, where our DFT code's match a calculation with all the electrons."}, "notes": ["Sites are numbered by element in the order of the structure's list, and are given only where an element's atoms differ by 0.05 e or more.", "A Bader charge is not an oxidation state: in a salt it's usually smaller, and in an alloy it also counts how the atoms share the space.", "Our own script averages the atoms' charges, and gives any maximum of the density on a bond between two like atoms of a non-metal or metalloid to those atoms.", "Electrons between the atoms, as in an electride, count as an atom's unless the density has a maximum there."], "values": {"mean_charges_e": {"Mg": 1.64, "Ru": -0.4, "P": -0.73}, "charges_of_unlike_sites_e": {"Ru1": -0.37, "Ru2": -0.48, "Ru3": -0.04, "Ru4": -0.67, "Ru5": -0.43, "P1": -0.53, "P2": -0.66, "P3": -0.78, "P4": -0.97}, "mean_basin_volumes_Å3": {"Mg": 5.3, "Ru": 17.4, "P": 16.5}}, "structure": {"cell": {"a": 6.448, "b": 3.799, "c": 6.911, "beta": 90.14}, "sites": [["Mg", "1a", 0, 0, 0], ["Mg", "1a", 0.486, 0, 0.824], ["Mg", "1b", 0.5352, 0.5, 0.4931], ["Ru", "1a", 0.373, 0, 0.2197], ["Ru", "1a", 0.8583, 0, 0.5995], ["Ru", "1b", 0.0599, 0.5, 0.3209], ["Ru", "1b", 0.1691, 0.5, 0.7133], ["Ru", "1b", 0.6689, 0.5, 0.1066], ["P", "1a", 0.2049, 0, 0.5144], ["P", "1a", 0.7413, 0, 0.2861], ["P", "1b", 0.2914, 0.5, 0.0416], ["P", "1b", 0.8051, 0.5, 0.7888]], "relaxed_in": "r²SCAN", "starting_structure": "a guess, made by putting other elements into another crystal's structure, and relaxing or resizing it with learned potentials"}, "ground_state": {"method": "r²SCAN", "program": "our DFT code", "energy_above_hull_meV_per_atom": 12, "magnetic_order": "none"}, "run_times": {"this_property": ["Our DFT code, r²SCAN single point with Bader charges (12 atoms, 512 k-points): 28 s on 16 vCPUs (AMD EPYC)."]}}